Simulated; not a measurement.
{"property": "how strain changes a point defect's energies", "host": "orthorhombic Si2N2O", "formula": "Si2N2O", "defect": "B on a site of Si", "symbol": "B_Si", "method": "Plane-wave PAW DFT, in a supercell of 160 sites with one k-point away from Γ, Gaussian smearing of 0.01 eV and no symmetry, at 0 K and without vibrations, dispersion or spin–orbit coupling. Each charge starts from its own lowest site, structure and spin, which a search of many sites, rebonded shapes and random moves had found in r²SCAN and HSE06, without strain and with an older build. HSE06 relaxed the atoms to 0.005 eV/Å without strain, and to 0.01 at each strain of the series. DD-r²SCAN and r²SCAN each moved the atoms again, without strain. Each method has its own lattice and elastic constants, and its cutoff's middle is 510 eV in HSE06, 570 eV in DD-r²SCAN and 570 eV in r²SCAN. DD-r²SCAN is a dielectric-dependent global hybrid on r²SCAN, whose 31.1% of exact exchange is the inverse of r²SCAN's optical permittivity. Each relaxed cell was searched for lower electronic states, with an open shell's net spin held. A strained one starts from the unstrained structure and magnetic order, so another form may come lower under strain. Dipoles come from the stress less the perfect supercell's, averaged over the defect's own symmetry. Charged formation energies have Kumagai and Oba's correction, with r²SCAN's static permittivity and its slope in the strain. Their dipoles take the band edge's own slope, in place of the program's estimated offset.", "known_error": "Against measurements, and as a share of their mean size, HSE06 missed the volumes of 12 dopants in Si, Ge, GaAs and diamond by 20% on average, the pressure shifts of 16 levels in Si, Ge, GaAs and InP by 19%, and the traceless dipoles of 6 defects in Si and diamond by 26%, with every clear sign right. Most of those levels' shifts are largely the band's own. No other host was checked, and so no oxide or nitride.", "definitions": "Strain and stress are positive in tension. The conventional cell's a lies along x and its b in the plane of x and y, and tensors are listed as xx, yy, zz, yz, xz and xy. The elastic dipole is minus the formation energy's slope in the strain, with the atoms' chemical potentials fixed. The relaxation volume is that energy's slope in the pressure, where 1 Å³ is 6.24 meV/GPa. It's the crystal's change of volume at a fixed number of sites. An atom's listed neighbours are only its nearest, and may leave out bonds that are over about a tenth longer. A charged defect's values depend on where its electrons go, and have the Fermi level tied to the valence band's top unless they name the conduction band. Where a strain splits either edge, dipoles and slopes take its mean, while the series takes the highest valence state and the lowest conduction one. Under biaxial strain the crystal is a film on the named plane with a free face, and under uniaxial stress a bar along the named direction with free sides, both by linear elasticity. The values hold only for the printed form and its copies under the host's symmetry. Any form on an unlike site or along an unlike bond wasn't strained, though it can lie close in energy and have slopes of the other sign.", "notes": ["All the methods share a supercell and k-point that needn't have the host's symmetry. Where an unpaired electron has nearly equal orbitals to choose from, that can pick one or turn the dipole."], "host_crystal": {"space_group": "Cmc2_1", "a_b_c_Å": {"HSE06": [8.887, 5.506, 4.857], "DD-r²SCAN": [8.832, 5.474, 4.829], "r²SCAN": [8.885, 5.501, 4.856]}, "volume_per_atom_Å3": {"HSE06": 11.88, "DD-r²SCAN": 11.67, "r²SCAN": 11.87}, "bulk_modulus_GPa": {"HSE06": 143, "DD-r²SCAN": 147, "r²SCAN": 134}, "elastic_constants_in_HSE06_GPa": {"C11": 337, "C12": 91, "C13": 59, "C22": 260, "C23": 39, "C33": 337, "C44": 143, "C55": 64, "C66": 80}, "band_gap_eV": {"HSE06": 6.59, "DD-r²SCAN": 8.2, "r²SCAN": 5.63}, "gap_under_pressure_meV_per_GPa": {"HSE06": 57.8, "DD-r²SCAN": 63.2, "r²SCAN": 66.4}, "dipole_to_add_per_unit_charge_for_the_conduction_band_in_HSE06_eV": [11.1, 5.8, 9.1, 0.0, 0.0, 0.0]}, "states": [{"charge": 1, "net_spin_μB": 2, "structure_in_HSE06": {"point_group_within_0.04_Å": "1", "in_words": "One B has 1 O at 1.42 Å and 3 N at 1.53 to 1.65 Å, and lies on a site of Si, which in the perfect crystal has 4 neighbours at a mean 1.70 Å. The largest moments, in μB, are 0.70 on N and 0.67 on N.", "nearest_atoms_Å": ["B 0.00 0.00 0.00", "O 1.38 0.34 -0.09", "N -0.44 -1.30 -0.69", "N -0.43 -0.08 1.57", "N -0.81 1.26 -0.69"]}, "Bader_charges_and_volumes_in_HSE06": "B +2.33 e and 1.5 Å³; the perfect host's N -2.39 e and 17.4 Å³; the perfect host's O -1.69 e and 17.7 Å³; the perfect host's Si +3.24 e and 3.0 Å³", "elastic_dipole_eV": {"HSE06": [-13.1, -9.4, -7.2, 0.4, 0.6, 2.2], "DD-r²SCAN": [-13.6, -8.8, -7.1, 0.3, 0.5, 2.4], "r²SCAN": [-12.2, -9.6, -7.0, 0.6, 1.3, 1.1]}, "relaxation_volume_Å3": {"HSE06": -10.7, "DD-r²SCAN": -10.4, "r²SCAN": -11.3}, "relaxation_volume_with_the_Fermi_level_at_the_conduction_band_Å3": {"HSE06": -1.5, "DD-r²SCAN": -0.2, "r²SCAN": -0.7}, "slopes_of_the_formation_energy": {"meV_per_%_of_biaxial_strain": {"(0 0 1)": {"HSE06": 204, "DD-r²SCAN": 205, "r²SCAN": 201}}, "meV_per_%_of_strain_under_uniaxial_stress": {"[1 0 0]": {"HSE06": 90, "DD-r²SCAN": 98, "r²SCAN": 85}}}}, {"charge": 0, "net_spin_μB": 1, "structure_in_HSE06": {"point_group_within_0.04_Å": "1", "in_words": "One B has 1 O at 1.45 Å and 3 N at 1.56 to 1.71 Å, and lies on a site of Si, which in the perfect crystal has 4 neighbours at a mean 1.70 Å. The largest moments, in μB, are 0.69 on N.", "nearest_atoms_Å": ["B 0.00 0.00 0.00", "O -1.38 -0.35 -0.26", "N 0.43 1.29 -0.75", "N 0.39 0.05 1.51", "N 0.83 -1.28 -0.76"]}, "Bader_charges_and_volumes_in_HSE06": "B +2.33 e and 1.5 Å³", "elastic_dipole_eV": {"HSE06": [-9.6, -8.0, -7.3, 0.0, 0.3, 1.0], "DD-r²SCAN": [-9.5, -7.2, -7.1, 0.3, 0.3, 1.0], "r²SCAN": [-8.4, -7.9, -7.0, -0.6, -0.2, 0.4]}, "relaxation_volume_Å3": {"HSE06": -9.1, "DD-r²SCAN": -8.5, "r²SCAN": -9.3}, "slopes_of_the_formation_energy": {"meV_per_%_of_biaxial_strain": {"(0 0 1)": {"HSE06": 155, "DD-r²SCAN": 149, "r²SCAN": 146}}, "meV_per_%_of_strain_under_uniaxial_stress": {"[1 0 0]": {"HSE06": 60, "DD-r²SCAN": 63, "r²SCAN": 51}}}}, {"charge": -1, "net_spin_μB": 0, "structure_in_HSE06": {"point_group_within_0.1_Å": "1", "in_words": "One B has 1 O at 1.48 Å and 3 N at 1.59 to 1.61 Å, and lies on a site of Si, which in the perfect crystal has 4 neighbours at a mean 1.70 Å.", "nearest_atoms_Å": ["B 0.00 0.00 0.00", "O -1.44 -0.27 -0.21", "N 0.34 0.12 1.55", "N 0.37 1.39 -0.71", "N 0.83 -1.18 -0.70"]}, "Bader_charges_and_volumes_in_HSE06": "B +2.32 e and 1.6 Å³", "elastic_dipole_eV": {"HSE06": [-5.7, -6.7, -6.2, -0.6, -0.4, 0.0], "DD-r²SCAN": [-5.2, -6.3, -6.1, -0.6, -0.4, 0.0], "r²SCAN": [-4.7, -5.3, -5.4, -0.5, -0.4, 0.0]}, "relaxation_volume_Å3": {"HSE06": -7.0, "DD-r²SCAN": -6.5, "r²SCAN": -6.2}, "relaxation_volume_with_the_Fermi_level_at_the_conduction_band_Å3": {"HSE06": -16.3, "DD-r²SCAN": -16.7, "r²SCAN": -16.9}, "slopes_of_the_formation_energy": {"meV_per_%_of_biaxial_strain": {"(0 0 1)": {"HSE06": 106, "DD-r²SCAN": 99, "r²SCAN": 87}}, "meV_per_%_of_strain_under_uniaxial_stress": {"[1 0 0]": {"HSE06": 26, "DD-r²SCAN": 24, "r²SCAN": 24}}}}], "levels": [{"transition": "(+1/0)", "notes": ["In r²SCAN it lies outside the gap."], "above_the_valence_band_eV": {"HSE06": 0.26, "DD-r²SCAN": 1.17, "r²SCAN": -0.18}, "growth_of_its_distance_from_the_valence_band_meV_per_GPa": {"HSE06": 10, "DD-r²SCAN": 12, "r²SCAN": 13}, "growth_of_its_distance_from_the_conduction_band_meV_per_GPa": {"HSE06": 48, "DD-r²SCAN": 51, "r²SCAN": 54}}, {"transition": "(0/-1)", "above_the_valence_band_eV": {"HSE06": 1.06, "DD-r²SCAN": 2.01, "r²SCAN": 0.6}, "growth_of_its_distance_from_the_valence_band_meV_per_GPa": {"HSE06": 13, "DD-r²SCAN": 12, "r²SCAN": 19}, "growth_of_its_distance_from_the_conduction_band_meV_per_GPa": {"HSE06": 45, "DD-r²SCAN": 51, "r²SCAN": 47}}], "agreement_of_the_methods": "Each of the defect's volumes and slopes has 3 methods. Of the 15 that aren't close to zero, they agree on every sign, and their range is a median 11% of the largest size. They agree on the order of the charges' volumes.", "series_in_HSE06": {"hydrostatic_pressure": {"volume_change_%": [-1.5, 0.0, 1.5], "pressure_GPa": [2.08, 0.0, -2.21], "band_gap_eV": [6.716, 6.587, 6.467], "charge_+1": {"change_in_formation_energy_meV": [-144, 0, 140], "the_same_at_the_conduction_band_meV": [-15, 0, 20], "mean_distance_from_B_to_its_1_nearest_O_Å": [1.422, 1.424, 1.427]}, "charge_0": {"change_in_formation_energy_meV": [-117, 0, 123], "mean_distance_from_B_to_its_1_nearest_O_Å": [1.446, 1.449, 1.451]}, "charge_-1": {"change_in_formation_energy_meV": [-85, 0, 102], "mean_distance_from_B_to_its_1_nearest_O_Å": [1.477, 1.481, 1.486]}, "(+1/0)_above_the_valence_band_eV": [0.282, 0.256, 0.238], "(0/-1)_above_the_valence_band_eV": [1.097, 1.065, 1.044]}, "biaxial_strain_on_(0 0 1)": {"strain_%": [-2.0, -1.0, 0.0, 1.0, 2.0], "stress_GPa": [-6.86, -3.59, 0.0, 3.87, 7.85], "volume_change_per_unit_strain": 1.71, "band_gap_eV": [6.892, 6.735, 6.587, 6.447, 6.306], "rise_of_the_valence_top_beyond_its_mean_slope_meV": [-27, -7, 0, -6, -22], "charge_+1": {"change_in_formation_energy_meV": [-418, -207, 0, 196, 374], "the_same_at_the_conduction_band_meV": [-114, -60, 0, 55, 93], "mean_distance_from_B_to_its_1_nearest_O_Å": [1.413, 1.418, 1.424, 1.431, 1.437]}, "charge_0": {"change_in_formation_energy_meV": [-275, -146, 0, 156, 310], "mean_distance_from_B_to_its_1_nearest_O_Å": [1.436, 1.442, 1.449, 1.455, 1.459]}, "charge_-1": {"change_in_formation_energy_meV": [-137, -87, 0, 120, 260], "mean_distance_from_B_to_its_1_nearest_O_Å": [1.46, 1.469, 1.481, 1.495, 1.51]}, "(+1/0)_above_the_valence_band_eV": [0.399, 0.317, 0.256, 0.216, 0.192], "(0/-1)_above_the_valence_band_eV": [1.204, 1.124, 1.065, 1.029, 1.015]}, "uniaxial_stress_along_[1 0 0]": {"strain_%": [-1.0, 0.0, 1.0], "stress_GPa": [-2.97, 0.0, 3.0], "volume_change_per_unit_strain": 0.53, "band_gap_eV": [6.659, 6.587, 6.501], "charge_+1": {"change_in_formation_energy_meV": [-93, 0, 87], "the_same_at_the_conduction_band_meV": [-21, 0, 1], "mean_distance_from_B_to_its_1_nearest_O_Å": [1.42, 1.424, 1.429]}, "charge_0": {"change_in_formation_energy_meV": [-61, 0, 58], "mean_distance_from_B_to_its_1_nearest_O_Å": [1.444, 1.449, 1.454]}, "charge_-1": {"change_in_formation_energy_meV": [-26, 0, 27], "mean_distance_from_B_to_its_1_nearest_O_Å": [1.471, 1.481, 1.493]}, "(+1/0)_above_the_valence_band_eV": [0.287, 0.256, 0.227], "(0/-1)_above_the_valence_band_eV": [1.1, 1.065, 1.033]}}, "run_times": ["HSE06 relaxation and search for lower states of the perfect supercell, in the DFT code (160 atoms): 24 s on one H200.", "HSE06 relaxation and search for lower states, in the DFT code, 3 runs (160 atoms): 28 to 31 s each on one H200.", "HSE06 relaxations and searches for lower states under strain of the perfect supercell, in the DFT code, 3 runs (160 atoms): 44 to 80 s each on one H200.", "HSE06 relaxations and searches for lower states under strain, in the DFT code, 3 runs (160 atoms): 156 to 173 s each on one H200.", "DD-r²SCAN relaxation and search for lower states of the perfect supercell, in the DFT code (160 atoms): 47 s on one H200.", "DD-r²SCAN relaxation and search for lower states, in the DFT code, 3 runs (160 atoms): 39 to 47 s each on one H200.", "r²SCAN relaxation and search for lower states of the perfect supercell, in the DFT code (160 atoms): 101 s on 8 vCPUs (AMD EPYC).", "r²SCAN relaxation and search for lower states, in the DFT code, 3 runs (160 atoms): 148 to 286 s each on 8 vCPUs (AMD EPYC)."]}